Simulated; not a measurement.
{"series": "On fluorinated bixbyite Y₂O₃(111), with 3.1 F per nm², one Y atom takes 1 of a neutral base", "what_changes": "the ligand", "about": "These values are gathered from the members' own records, and the series may have further members that aren't given here. A pair of members is compared in the methods that have both. The methods disagree on it if two put it in opposite orders, each by more than any stated margin, and it's otherwise too close to tell if one is within that margin. Signs are counted likewise. A percentage is null where the mean size is within the margin. Agreement between methods doesn't show that they're right.", "quantities": [{"quantity": "the energy to take up the last ligand, in eV", "methods_and_checks": ["A model of a step in thermal atomic layer etching. Materials and reagents are varied systematically, so this pair needn't be a known or workable etch. Each value is the energy of its equation's right side less the left, so a large positive one is a very unfavourable step. What isn't in square brackets is a gas. Each gas is the one written molecule, though some would condense or form dimers, as those of Al and Ga do strongly. Plane-wave PAW DFT, with no zero-point terms. Learned potentials proposed the structures, r²SCAN+rVV10 converged them, and any other method is a single point on those. RPBE has no dispersion term, so can put a state that dispersion binds, as it does a large adsorbed molecule, far too high. This sort of step hasn't been checked against measurements on surfaces. With two or more ligands on the atom, one search alone can miss a far lower form. "], "members": [{"member": "CO", "note": "[surface] + CO → [Y with 1 CO].", "r²SCAN+rVV10": -0.21, "HSE06-D3(BJ)": -0.21, "rev-vdW-DF2": -0.16, "RPBE": 0.13, "ωB97M-V": -0.19}, {"member": "PMe₃", "note": "[surface] + PMe₃ → [Y with 1 PMe₃]. PMe₃ is trimethylphosphine.", "r²SCAN+rVV10": -0.74, "HSE06-D3(BJ)": -0.91, "rev-vdW-DF2": -0.63, "RPBE": 0.07, "ωB97M-V": -0.72}, {"member": "TMEDA", "note": "[surface] + TMEDA → [Y with 1 TMEDA]. TMEDA is tetramethylethylenediamine.", "r²SCAN+rVV10": -1.14, "HSE06-D3(BJ)": -1.14, "rev-vdW-DF2": -0.87, "RPBE": 0.59, "ωB97M-V": -1.21}, {"member": "py", "note": "[surface] + pyridine → [Y with 1 py]. py is pyridine. By a learned potential, the surface with 1 py on its Y atom is metastable by about 0.3 eV.", "r²SCAN+rVV10": -0.73, "HSE06-D3(BJ)": -0.76, "rev-vdW-DF2": -0.6, "RPBE": 0.05, "ωB97M-V": -0.73}], "agreement": {"margin": 0.03, "all methods but RPBE": {"on_each_member's_sign": {"agree": 4, "disagree": 0}, "on_each_pair's_order": {"agree": 5, "disagree": 0, "too_close_to_tell": 1}}, "all methods": {"on_each_member's_sign": {"agree": 0, "disagree": 4}, "on_each_pair's_order": {"agree": 2, "disagree": 3, "too_close_to_tell": 1}}, "HSE06-D3(BJ) against r²SCAN+rVV10": {"on_each_member's_sign": {"agree": 4, "disagree": 0}, "on_each_pair's_order": {"agree": 5, "disagree": 0, "too_close_to_tell": 1}, "mean_difference": -0.05, "mean_absolute_difference_as_percent_of_the_mean_size": 7.1, "mean_absolute_difference_in_changes_between_members_as_percent_of_their_mean_size": 19.3}, "rev-vdW-DF2 against r²SCAN+rVV10": {"on_each_member's_sign": {"agree": 4, "disagree": 0}, "on_each_pair's_order": {"agree": 5, "disagree": 0, "too_close_to_tell": 1}, "mean_difference": 0.14, "mean_absolute_difference_as_percent_of_the_mean_size": 19.9, "mean_absolute_difference_in_changes_between_members_as_percent_of_their_mean_size": 24.3}, "ωB97M-V against r²SCAN+rVV10": {"on_each_member's_sign": {"agree": 4, "disagree": 0}, "on_each_pair's_order": {"agree": 5, "disagree": 0, "too_close_to_tell": 1}, "mean_difference": -0.0075, "mean_absolute_difference_as_percent_of_the_mean_size": 3.9, "mean_absolute_difference_in_changes_between_members_as_percent_of_their_mean_size": 10.4}, "RPBE against r²SCAN+rVV10": {"on_each_member's_sign": {"agree": 0, "disagree": 4}, "on_each_pair's_order": {"agree": 2, "disagree": 3, "too_close_to_tell": 1}, "mean_difference": 0.915, "mean_absolute_difference_as_percent_of_the_mean_size": 129.8, "mean_absolute_difference_in_changes_between_members_as_percent_of_their_mean_size": 150.0}}}, {"quantity": "the energy for the atom to leave with its ligands, in eV", "methods_and_checks": ["A model of a step in thermal atomic layer etching. Materials and reagents are varied systematically, so this pair needn't be a known or workable etch. Each value is the energy of its equation's right side less the left, so a large positive one is a very unfavourable step. What isn't in square brackets is a gas. Each gas is the one written molecule, though some would condense or form dimers, as those of Al and Ga do strongly. Plane-wave PAW DFT, with no zero-point terms. Learned potentials proposed the structures, r²SCAN+rVV10 converged them, and any other method is a single point on those. RPBE has no dispersion term, so can put a state that dispersion binds, as it does a large adsorbed molecule, far too high. This sort of step hasn't been checked against measurements on surfaces. With two or more ligands on the atom, one search alone can miss a far lower form. "], "members": [{"member": "CO", "note": "[Y with 1 CO] → [vacancy] + YF₃(CO).", "r²SCAN+rVV10": 8.24, "HSE06-D3(BJ)": 8.01, "rev-vdW-DF2": 7.3, "RPBE": 5.32, "ωB97M-V": 8.54}, {"member": "PMe₃", "note": "[Y with 1 PMe₃] → [vacancy] + YF₃(PMe₃).", "r²SCAN+rVV10": 8.05, "HSE06-D3(BJ)": 7.96, "rev-vdW-DF2": 7.12, "RPBE": 4.81, "ωB97M-V": 8.39}, {"member": "TMEDA", "note": "[Y with 1 TMEDA] → [vacancy] + YF₃(TMEDA).", "r²SCAN+rVV10": 7.37, "HSE06-D3(BJ)": 7.24, "rev-vdW-DF2": 6.4, "RPBE": 3.74, "ωB97M-V": 7.74}, {"member": "py", "note": "[Y with 1 py] → [vacancy] + YF₃(py). By a learned potential, the surface with 1 py on its Y atom is metastable by about 0.3 eV.", "r²SCAN+rVV10": 7.82, "HSE06-D3(BJ)": 7.61, "rev-vdW-DF2": 6.84, "RPBE": 4.62, "ωB97M-V": 8.12}], "agreement": {"margin": 0.03, "all methods but RPBE": {"on_each_member's_sign": {"agree": 4, "disagree": 0}, "on_each_pair's_order": {"agree": 6, "disagree": 0}}, "all methods": {"on_each_member's_sign": {"agree": 4, "disagree": 0}, "on_each_pair's_order": {"agree": 6, "disagree": 0}}, "HSE06-D3(BJ) against r²SCAN+rVV10": {"on_each_member's_sign": {"agree": 4, "disagree": 0}, "on_each_pair's_order": {"agree": 6, "disagree": 0}, "mean_difference": -0.165, "mean_absolute_difference_as_percent_of_the_mean_size": 2.1, "mean_absolute_difference_in_changes_between_members_as_percent_of_their_mean_size": 17.6}, "rev-vdW-DF2 against r²SCAN+rVV10": {"on_each_member's_sign": {"agree": 4, "disagree": 0}, "on_each_pair's_order": {"agree": 6, "disagree": 0}, "mean_difference": -0.955, "mean_absolute_difference_as_percent_of_the_mean_size": 12.1, "mean_absolute_difference_in_changes_between_members_as_percent_of_their_mean_size": 6.3}, "ωB97M-V against r²SCAN+rVV10": {"on_each_member's_sign": {"agree": 4, "disagree": 0}, "on_each_pair's_order": {"agree": 6, "disagree": 0}, "mean_difference": 0.327, "mean_absolute_difference_as_percent_of_the_mean_size": 4.2, "mean_absolute_difference_in_changes_between_members_as_percent_of_their_mean_size": 8.8}, "RPBE against r²SCAN+rVV10": {"on_each_member's_sign": {"agree": 4, "disagree": 0}, "on_each_pair's_order": {"agree": 6, "disagree": 0}, "mean_difference": -3.25, "mean_absolute_difference_as_percent_of_the_mean_size": 41.3, "mean_absolute_difference_in_changes_between_members_as_percent_of_their_mean_size": 76.4}}}, {"quantity": "the energy of the whole removal from this site, in eV", "methods_and_checks": ["A model of a step in thermal atomic layer etching. Materials and reagents are varied systematically, so this pair needn't be a known or workable etch. Each value is the energy of its equation's right side less the left, so a large positive one is a very unfavourable step. What isn't in square brackets is a gas. Each gas is the one written molecule, though some would condense or form dimers, as those of Al and Ga do strongly. Plane-wave PAW DFT, with no zero-point terms. Learned potentials proposed the structures, r²SCAN+rVV10 converged them, and any other method is a single point on those. RPBE has no dispersion term, so can put a state that dispersion binds, as it does a large adsorbed molecule, far too high. This sort of step hasn't been checked against measurements on surfaces. With two or more ligands on the atom, one search alone can miss a far lower form. "], "members": [{"member": "CO", "note": "[surface] + CO → [vacancy] + YF₃(CO).", "r²SCAN+rVV10": 8.03, "HSE06-D3(BJ)": 7.8, "rev-vdW-DF2": 7.15, "RPBE": 5.44, "ωB97M-V": 8.35}, {"member": "PMe₃", "note": "[surface] + PMe₃ → [vacancy] + YF₃(PMe₃).", "r²SCAN+rVV10": 7.32, "HSE06-D3(BJ)": 7.05, "rev-vdW-DF2": 6.5, "RPBE": 4.88, "ωB97M-V": 7.67}, {"member": "TMEDA", "note": "[surface] + TMEDA → [vacancy] + YF₃(TMEDA).", "r²SCAN+rVV10": 6.23, "HSE06-D3(BJ)": 6.1, "rev-vdW-DF2": 5.53, "RPBE": 4.33, "ωB97M-V": 6.53}, {"member": "py", "note": "[surface] + pyridine → [vacancy] + YF₃(py).", "r²SCAN+rVV10": 7.09, "HSE06-D3(BJ)": 6.85, "rev-vdW-DF2": 6.24, "RPBE": 4.67, "ωB97M-V": 7.38}], "agreement": {"margin": 0.03, "all methods but RPBE": {"on_each_member's_sign": {"agree": 4, "disagree": 0}, "on_each_pair's_order": {"agree": 6, "disagree": 0}}, "all methods": {"on_each_member's_sign": {"agree": 4, "disagree": 0}, "on_each_pair's_order": {"agree": 6, "disagree": 0}}, "HSE06-D3(BJ) against r²SCAN+rVV10": {"on_each_member's_sign": {"agree": 4, "disagree": 0}, "on_each_pair's_order": {"agree": 6, "disagree": 0}, "mean_difference": -0.218, "mean_absolute_difference_as_percent_of_the_mean_size": 3.0, "mean_absolute_difference_in_changes_between_members_as_percent_of_their_mean_size": 7.6}, "rev-vdW-DF2 against r²SCAN+rVV10": {"on_each_member's_sign": {"agree": 4, "disagree": 0}, "on_each_pair's_order": {"agree": 6, "disagree": 0}, "mean_difference": -0.812, "mean_absolute_difference_as_percent_of_the_mean_size": 11.3, "mean_absolute_difference_in_changes_between_members_as_percent_of_their_mean_size": 10.1}, "ωB97M-V against r²SCAN+rVV10": {"on_each_member's_sign": {"agree": 4, "disagree": 0}, "on_each_pair's_order": {"agree": 6, "disagree": 0}, "mean_difference": 0.315, "mean_absolute_difference_as_percent_of_the_mean_size": 4.4, "mean_absolute_difference_in_changes_between_members_as_percent_of_their_mean_size": 3.6}, "RPBE against r²SCAN+rVV10": {"on_each_member's_sign": {"agree": 4, "disagree": 0}, "on_each_pair's_order": {"agree": 6, "disagree": 0}, "mean_difference": -2.34, "mean_absolute_difference_as_percent_of_the_mean_size": 32.6, "mean_absolute_difference_in_changes_between_members_as_percent_of_their_mean_size": 37.1}}}]}